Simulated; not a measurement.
{"formula": "PdSb2S4", "space_group": "P2_1/c", "property": "Seebeck coefficient against doping and temperature", "of": {"carriers": "electrons"}, "method": {"name": "Boltzmann equation at a constant relaxation time, on HSE06's bands with spin–orbit coupling, as our own script fitted them to its levels and r²SCAN's", "program": "The DFT code and BoltzTraP2 26.3.1", "known_error": "In our tests on 16 doped crystals with gaps under 1 eV in r²SCAN, it missed 66 measured coefficients by 20 μV/K in the median, and nine in ten by under 70. Our checks add no k-points between the lines that a note describes, so a value can occasionally be off by several times what they show, above all where many bands cross near an edge, as in a supercell."}, "notes": ["Each mass is that of one parabolic band with as many electrons and the same conductivity or Seebeck coefficient.", "The values without an axis are for grains of all orientations side by side. In so low a symmetry the axes are the conductivity's principal ones, which are found anew at each doping and temperature.", "While one sign of carrier conducts, the coefficient depends on how the relaxation time changes with energy, and not on its length. The second set of values has scattering in proportion to the density of states, which in doped crystals missed measurements by more, nearly always falling short, and sometimes had the wrong sign.", "The highest power factor is sought among the dopings of 10¹⁷ to 10²¹ per cm³ that give the coefficient the carriers' own sign, and leave the Fermi level within 0.5 eV of the gap.", "Doping only moves the Fermi level in the static crystal's bands, which is crude at 10²¹ per cm³. Phonon drag and polarons are left out, and whether the crystal can be so doped or so heated isn't calculated.", "The remaining notes are on the crystal's structure and ground state.", "Without spin–orbit coupling, a narrow gap in r²SCAN+rVV10 of a compound of Sb, Te, Hg or Tl can be too wide as well as too narrow."], "structure": {"cell": {"a": 4.37, "b": 11.988, "c": 6.247, "beta": 97.14}, "sites": [["Pd", "2a", 0, 0, 0], ["Sb", "4e", 0.1462, 0.1499, 0.518], ["S", "4e", 0.1664, 0.6662, 0.6746], ["S", "4e", 0.2692, 0.5474, 0.2133]], "relaxed_in": "r²SCAN+rVV10", "starting_structure": "a guess, made by putting other elements into another crystal's structure, and relaxing or resizing it with learned potentials"}, "values": {"net_doping_per_cm3": [1e+18, 1e+19, 1e+20, 1e+21], "seebeck_coefficient_microvolt_per_K": {"300 K": [-616, -419, -234, -86], "600 K": [-715, -517, -321, -136], "900 K": [-753, -557, -360, -166]}, "seebeck_coefficient_with_scattering_by_density_of_states_microvolt_per_K": {"300 K": [-534, -337, -152, -59], "600 K": [-649, -451, -259, -106], "900 K": [-694, -514, -318, -142]}, "seebeck_coefficient_by_axis_microvolt_per_K": {"best conducting": {"300 K": [-597, -400, -215, -95], "600 K": [-707, -509, -314, -144], "900 K": [-757, -560, -363, -175]}, "second": {"300 K": [null, null, -280, -84], "600 K": [-740, -541, -343, -140], "900 K": [-764, -568, -370, -169]}, "third": {"300 K": [null, null, -213, -72], "600 K": [-690, -492, -296, -111], "900 K": [-724, -530, -332, -136]}}, "conductivity_over_relaxation_time_1e18_per_ohm_m_s": {"300 K": [0.036, 0.36, 3.5, 30], "600 K": [0.031, 0.31, 3.0, 27], "900 K": [0.027, 0.27, 2.7, 24]}, "conductivity_over_relaxation_time_by_axis_1e18_per_ohm_m_s": {"best conducting": {"300 K": [0.052, 0.51, 4.8, 37], "600 K": [0.039, 0.39, 3.8, 34], "900 K": [0.034, 0.34, 3.3, 30]}, "second": {"300 K": [0.029, 0.28, 3.1, 35], "600 K": [0.033, 0.33, 3.4, 33], "900 K": [0.032, 0.31, 3.1, 30]}, "third": {"300 K": [0.028, 0.28, 2.7, 19], "600 K": [0.02, 0.2, 2.0, 15], "900 K": [0.016, 0.16, 1.5, 13]}}, "undoped_seebeck_coefficient_microvolt_per_K": {"900 K": 145}, "undoped_seebeck_coefficient_with_scattering_by_density_of_states_microvolt_per_K": {"900 K": 704}, "undoped_seebeck_coefficient_by_axis_microvolt_per_K": {"best conducting": {"900 K": 223}, "second": {"900 K": 342}, "third": {"900 K": -369}}, "undoped_conductivity_over_relaxation_time_1e18_per_ohm_m_s": {"900 K": 0.0019}, "undoped_conductivity_over_relaxation_time_by_axis_1e18_per_ohm_m_s": {"best conducting": {"900 K": 0.0025}, "second": {"900 K": 0.002}, "third": {"900 K": 0.0012}}, "undoped_carriers_of_each_sign_per_cm3": {"900 K": 2.7e+16}, "fermi_level_above_the_conduction_band_bottom_eV": {"300 K": [-0.12, -0.05, 0.01, 0.12], "600 K": [-0.3, -0.18, -0.06, 0.1], "900 K": [-0.5, -0.32, -0.14, 0.07]}, "conductivity_mass_in_electron_masses": {"300 K": [0.78, 0.78, 0.8, 0.93], "600 K": [0.91, 0.92, 0.93, 1.0], "900 K": [1.0, 1.0, 1.1, 1.2]}, "seebeck_mass_in_electron_masses": {"300 K": [2.6, 2.6, 2.8, 3.0], "600 K": [2.8, 2.8, 2.8, 2.7], "900 K": [2.5, 2.5, 2.5, 2.4]}, "highest_power_factor_over_relaxation_time_1e10_W_per_m_K2_s": {"300 K": 27, "600 K": 53, "900 K": 68}, "doping_at_that_power_factor_per_cm3": {"300 K": 5e+20, "600 K": 7e+20, "900 K": 8e+20}, "seebeck_coefficient_at_that_power_factor_microvolt_per_K": {"300 K": -132, "600 K": -169, "900 K": -182}, "gap_of_these_bands_eV": 1.4}, "ground_state": {"method": "r²SCAN+rVV10", "program": "dft", "energy_above_hull_meV_per_atom": 0, "magnetic_order": "none"}, "notes_on_the_results": {"notes": ["The bands are r²SCAN's, corrected by a fit to HSE06's own levels at 52 k-points. Near the edges the fit misses a point that is left out of it by about 8 meV, on average.", "The bands have a gap of 1.40 eV, against a gap of 0.81 eV in r²SCAN with spin–orbit coupling.", "Within 0.3 eV of their bottom, the conduction bands have minima at a point near k = (0.37, 0.17, 0.33) (2 valleys), at Γ (one valley, 0.02 eV higher) and at a point near k = (0.08, 0.5, 0.32) (2 valleys, shared by 2 bands, 0.05 eV higher). Here k is in the reciprocal axes of the conventional cell. Valleys with a barrier of under 15 meV between them count as one. Where two bands cross, the interpolation can make the crossing look like a valley.", "The sums count the calculated bands' states within 1.2 eV of the band edges, with BoltzTraP2's limit on the Fermi function's argument (fd._FD_XMAX) set to 60. For the second set, our script finds the mean squared velocity at each energy in bins of 0.005 meV, on up to eight randomly shifted k-meshes.", "BoltzTraP2 interpolated the bands from 2,868 k-points that symmetry leaves distinct, and misses further points near the edges by about 1 meV. The crystal's lattice planes lie up to 12.0 Å apart, so each k-point near a band edge was put on a line of 16 across the zone, at right angles to those planes. As a check, the sums were repeated with lines of half as many, and with a Fourier series that is smoother from one line to the next, each time with other random shifts. That changes the given tables of Seebeck coefficients and conductivities by 4% or less, with a coefficient's size taken as at least 86 μV/K and at most 500. Any that it changes by over 5%, or doesn't give, is null, as is an axis's coefficient wherever its conductivity is. So is any mass or power factor that rests on one, or itself changes by over 10%, or whose best doping isn't settled.", "At 900 K and light doping, the undoped crystal's own electrons and holes shrink the second set's values. Those values then hang on the gap.", "The undoped values hang on the gap, and the coefficient above all on the assumption that electrons and holes have the same relaxation time. At 900 K they hold only for a perfect crystal, since a real one's defects can outnumber so few carriers. At 300 and 600 K so few carriers cross the gap that they aren't given.", "The remaining notes are on the crystal's structure and ground state.", "The crystal's relaxation began in space group P-1 with 14 atoms in the primitive cell, and ended within 0.03 Å of the higher symmetry of space group P2_1/c."]}, "run_times": {"this_property": ["r²SCAN single point (14 atoms, 30 k-points): 14 s on 4 vCPUs (AMD EPYC).", "r²SCAN single point (14 atoms, 120 k-points): 12 s on 16 vCPUs (AMD EPYC).", "r²SCAN single point with band energies, 3 runs (14 atoms, 72 k-points): from 8 s (bands at 30 k-points) to 19 s (bands at 215 k-points) on 16 vCPUs (AMD EPYC), summing to 37 s.", "r²SCAN+SOC single point with band energies, 10 runs (14 atoms, 64 k-points): from 32 s (bands at 14 k-points) to 2.2 min (bands at 101 k-points) on 16 vCPUs, summing to 12 min.", "Gaussian-process model of a hybrid's correction to the bands, 4 runs: 2 to 3 s each on 4 vCPUs (AMD EPYC), summing to 10 s.", "HSE06+SOC single point with band energies, 4 runs (14 atoms, 16 k-points, light settings): from 80 s (bands at 12 k-points) to 3.6 min (bands at 9 k-points) on 32 vCPUs (Intel Xeon), summing to 10 min.", "r²SCAN+SOC single point with band energies, 23 runs (14 atoms, 64 k-points): from 49 s to 2.7 min (both of those: bands at 100 k-points) on 16 vCPUs (Intel Xeon), summing to 38 min.", "BoltzTraP2, band interpolation and Boltzmann transport, 3 runs (14 atoms, 10 bands): from 26 s (1,436 irreducible k-points) to 2.0 min (2,868 irreducible k-points) on 4 vCPUs (AMD EPYC), summing to 4.2 min.", "BoltzTraP2, band interpolation and search for valleys (14 atoms, 10 bands, 586 irreducible k-points): 4 s on 4 vCPUs (AMD EPYC).", "Together these used 19 vCPU-hours."]}}